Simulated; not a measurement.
{"formula": "YPtGa2Al4", "space_group": "P4/mmm", "property": "Bader charges", "method": {"name": "r²SCAN, with Bader's analysis of the density", "program": "our DFT code", "known_error": "In our tests on over 100 crystals, our DFT code's and VASP's mean charges of an element differed by 0.01 e in the median, and by about 0.3 e at most, in perchlorates, where our DFT code's match a calculation with all the electrons."}, "notes": ["A Bader charge is not an oxidation state: in a salt it's usually smaller, and in an alloy it also counts how the atoms share the space.", "Our own script averages the atoms' charges, and gives any maximum of the density on a bond between two like atoms of a non-metal or metalloid to those atoms.", "Electrons between the atoms, as in an electride, count as an atom's unless the density has a maximum there.", "The values leave out spin–orbit coupling."], "values": {"mean_charges_e": {"Y": 1.66, "Pt": -4.49, "Ga": -2.03, "Al": 1.72}, "mean_basin_volumes_Å3": {"Y": 17.1, "Pt": 38.8, "Ga": 28.1, "Al": 8.3}}, "structure": {"cell": {"a": 4.172, "c": 8.35}, "sites": [["Y", "1a", 0, 0, 0], ["Pt", "1b", 0, 0, 0.5], ["Ga", "2h", 0.5, 0.5, 0.1436], ["Al", "4i", 0, 0.5, 0.329]], "relaxed_in": "r²SCAN", "starting_structure": "a guess, made by putting other elements into another crystal's structure, and relaxing or resizing it with learned potentials"}, "ground_state": {"method": "r²SCAN", "program": "our DFT code", "energy_above_hull_meV_per_atom": 0, "magnetic_order": "none"}, "run_times": {"this_property": ["Our DFT code, r²SCAN single point with Bader charges (8 atoms, 576 k-points): 24 s on 4 vCPUs (AMD EPYC)."]}}